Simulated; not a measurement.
{"property": "local vibrational modes of a defect", "host": "hexagonal La₂O₃", "formula": "La2O3", "defect": "Al on a site of La", "symbol": "Al_La", "charge": "0", "space_group_of_the_host": "P-3m1", "series": ["Local modes of an atom on a site of La in hexagonal La₂O₃", "Local modes of Al_La in hexagonal La₂O₃, by charge", "Local modes of Al_La(0) across hosts"], "method": "Every value is calculated by DFT, and not measured, in the plane-wave PAW program VASP 6.6.1, and is in the meta-GGA r²SCAN unless it's under another method's name. The cell has 70 sites, on the lattice of r²SCAN in our DFT code, with one mean-value k-point, a cutoff of 500 eV and the PAW files Al, La_GW and O_GW_new. Each run began with a rough one in PBEsol. The form and spin that it starts from were the lowest at this charge in HSE06, in a search of many sites, shapes and spins in our DFT code, on an earlier build, in which this charge is stable for some Fermi levels. That leaves out states whose carrier spreads into the host's bands. Such a search misses a lower form in about 4% of cases. r²SCAN relaxed that start, and moved the light atom (Al#1) by ±0.02 Å along three axes. The other force constants began as the perfect supercell's in r²SCAN, with guessed springs for new bonds. Those that a local mode needs were then calculated, by further moves along it, until at least 95% of it lay along calculated moves. That analysis is by our own code. To compare methods, the screened hybrid HSE06 and the GGAs PBEsol and RPBE were each set to relax the defect in that cell, and to move it there along the highest of those modes, up to three (only the highest of a degenerate set), allowing for a small change in their shape. As a check, r²SCAN did the same in a larger cell, of 120 sites. All keep that one lattice. Each method's own would change its values. There is no dispersion term, spin–orbit coupling, temperature or zero-point expansion of the lattice.", "lab_check": "For modes of heavier atoms, r²SCAN passed a check against 45 measured lines in semiconductors, with none in an oxide. It found no mode for one. Its harmonic values of the rest were 2.0% off on average and 9% at worst, and its changes between defects in one host were 8% off, with the right sign in 269 of the 270 that were over 3%. HSE06 was about 2% off, and PBEsol and RPBE 3 to 4% too low. Over both H and heavier atoms, 45 isotope shifts were 4.6% off. Most of the measured lines were read in abstracts, reviews and tables, and no mode in a gap of the host's bands was among them.", "known_error": "In 95 defects in oxides, nitrides and other crystals with wide gaps, a cell of about twice this size changed local modes by 0.5% on average and 2.6% at most, but for one that relaxed otherwise. A 2×2×2 k-mesh changed those of about 120 defects by 0.2% on average and 3% at most. Harder PAW files at 950 eV changed 115 defects' modes by 0.5% on average and 7% at most. Moving every atom changed three defects' by at most 0.2%. A mode near a band's edge can count as local in one cell and not in another, and one can be missed if it's weakly localised, above all in a gap, or if it lies mostly on a displaced neighbour. Under 1,000 cm⁻¹ HSE06's values, which come from its forces, are now and then rough. ", "definitions": "A local mode here lies outside the perfect crystal's phonon bands (over 1% above their top, or in a gap and 2.5% clear of them), and has at least 30% of its kinetic energy on the light atoms and their neighbours. The defect's other atoms may have modes of their own, which are given apart, and only where they were calculated and lie over 2% above the bands. The point group is that of the atoms within about 3 Å of the defect, to 0.05 Å. Modes that it makes degenerate are given as one, at their mean, since the cell's shape and its k-points can split them, and can lower the point group too. Wavenumbers are harmonic unless they're called anharmonic, and are for each element's commonest isotope. Whether a mode shows in infrared absorption or Raman scattering isn't calculated. A light atom's force constants and own wavenumbers are with every other atom held, along its three principal axes, and aren't lines of a spectrum. Its quartiles are those of the wavenumbers among which its kinetic energy along that axis is shared once all atoms move. Inside the host's bands these are rough, since they rest mostly on the perfect crystal's force constants, and are no sharp lines. A small v is a vacancy.", "structure_in_r²SCAN": {"shape": "One Al lies 0.85 Å from a 7-fold site of La, with 4 O at 1.79 to 1.81 Å.", "point_group": "C3, but within 0.15 Å of C3v", "atoms_Å": {"Al#1": "0.000 0.000 0.000", "O#2": "1.553 0.860 0.263", "O#3": "-0.020 -1.782 0.224", "O#4": "-1.537 0.905 0.230", "O#5": "-0.001 0.014 -1.810"}, "largest_force_left_eV/Å": 0.004}, "electrons_in_r²SCAN": {"net_spin_μB": 0, "least_gap_within_one_spin_at_the_k_point_eV": 4.21, "energies_of_other_net_spins_above_it_unrelaxed_eV": {"2 μB": 4.27}}, "top_of_the_host's_phonon_bands_in_r²SCAN": "552 cm⁻¹, from the force constants of a perfect cell of 120 sites. Those lack the long-range field of the longest longitudinal optical waves, which may lie higher, or in a gap. Without that field a gap among the optical bands can also close, and a mode in it then isn't listed.", "local_modes": [{"r²SCAN_wavenumber_cm⁻¹": 673, "degeneracy": 2, "split_in_this_cell_into_cm⁻¹": [675, 671], "lies": "22% above the host's phonon bands", "shares_of_its_kinetic_energy": {"Al#1": 0.43, "O#3": 0.18, "O#2": 0.17, "O#4": 0.16}, "by_method_cm⁻¹": {"r²SCAN": 675, "HSE06": 676, "PBEsol": 652, "RPBE": 655, "r²SCAN in the larger cell": 676}, "methods'_range_as_%_of_their_mean": 3.6}, {"r²SCAN_wavenumber_cm⁻¹": 661, "degeneracy": 1, "lies": "20% above the host's phonon bands", "motion": "It's mostly a motion of other atoms, with under a tenth of its kinetic energy on Al#1.", "shares_of_its_kinetic_energy": {"O#5": 0.41, "O#4": 0.19, "O#2": 0.18, "O#3": 0.16, "Al#1": 0.04}, "moves_for_a_longest_of_1": {"Al#1": "0.00 -0.03 0.25", "O#2": "0.57 0.33 0.14", "O#3": "-0.02 -0.62 0.13", "O#4": "-0.58 0.33 0.14", "O#5": "0.01 0.01 -1.00"}, "changes_of_bonds_with_those_moves": {"Al#1–O#2": 0.65, "Al#1–O#3": 0.57, "Al#1–O#4": 0.66, "Al#1–O#5": 1.25}, "isotopes_in_r²SCAN": [{"change": "¹⁸O in place of ¹⁶O at O#5", "wavenumber_cm⁻¹": 648, "shift_cm⁻¹": -12.7}], "by_method_cm⁻¹": {"r²SCAN": 661, "HSE06": 664, "PBEsol": 635, "RPBE": 640, "r²SCAN in the larger cell": 655}, "methods'_range_as_%_of_their_mean": 4.4}, {"r²SCAN_wavenumber_cm⁻¹": 608, "degeneracy": 1, "lies": "10% above the host's phonon bands", "motion": "It mainly stretches O#5–Al#1.", "shares_of_its_kinetic_energy": {"Al#1": 0.31, "O#5": 0.21, "O#4": 0.12, "O#3": 0.11, "O#2": 0.1}, "moves_for_a_longest_of_1": {"Al#1": "-0.04 -0.01 0.93", "O#2": "-0.55 -0.32 -0.27", "O#3": "0.03 0.68 -0.27", "O#4": "0.61 -0.33 -0.28", "O#5": "0.02 0.01 -1.00"}, "changes_of_bonds_with_those_moves": {"Al#1–O#2": -0.77, "Al#1–O#3": -0.84, "Al#1–O#4": -0.87, "Al#1–O#5": 1.93}, "direction_of_Al#1's_move": "2° from the c axis", "by_method_cm⁻¹": {"r²SCAN": 608, "HSE06": 610, "PBEsol": 587, "RPBE": 587, "r²SCAN in the larger cell": 602}, "methods'_range_as_%_of_their_mean": 3.9}], "light_atoms_in_r²SCAN": [{"atom": "Al#1", "neighbours_Å": {"O#2": 1.795, "O#3": 1.796, "O#4": 1.798, "O#5": 1.81}, "principal_axes": [{"axis": "-0.69 -0.72 -0.04", "force_constant_eV/Å²": 25.5, "own_wavenumber_cm⁻¹": 507, "quartiles_cm⁻¹": [270, 420, 680]}, {"axis": "-0.72 0.69 -0.01", "force_constant_eV/Å²": 25.2, "own_wavenumber_cm⁻¹": 504, "quartiles_cm⁻¹": [260, 420, 670]}, {"axis": "-0.03 -0.02 1.00", "force_constant_eV/Å²": 20.1, "own_wavenumber_cm⁻¹": 450, "quartiles_cm⁻¹": [280, 420, 610]}]}], "bonds_by_method_Å": {"mean from Al#1 to O#2, O#3, O#4 and O#5": {"r²SCAN": 1.8, "HSE06": 1.799, "PBEsol": 1.811, "RPBE": 1.813, "r²SCAN in the larger cell": 1.801}}, "host_crystal": {"primitive_cell_Å": ["3.9352 0.0000 0.0000", "-1.9676 3.4080 0.0000", "0.0000 0.0000 6.1270"], "supercell_matrices": {"70 sites": [[2, -1, 0], [-1, -3, -1], [1, 3, -1]]}}, "run_times": ["r²SCAN relaxation, force constants and local modes, in VASP, in the small cell (70 atoms): 8,041 s on 16 vCPUs (AMD EPYC).", "HSE06 relaxation and displacements, in VASP, in the small cell (70 atoms): 5,693 s on 32 vCPUs (AMD EPYC).", "PBEsol relaxation and displacements, in VASP, in the small cell (70 atoms): 2,273 s on 16 vCPUs (Intel Xeon).", "RPBE relaxation and displacements, in VASP, in the small cell (70 atoms): 2,522 s on 16 vCPUs (AMD EPYC).", "r²SCAN relaxation and displacements, in VASP, in the main cell (120 atoms): 19,844 s on 16 vCPUs (AMD EPYC).", "r²SCAN single point at another spin, in VASP, in the small cell (70 atoms): 653 s on 16 vCPUs (AMD EPYC)."]}